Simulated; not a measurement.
{"formula": "AgRhF4", "space_group": "P2_1/c", "property": "Bader charges", "method": {"name": "r²SCAN, with Bader's analysis of the density", "program": "our DFT code", "known_error": "In our tests on over 100 crystals, our DFT code's and VASP's mean charges of an element differed by 0.01 e in the median, and by about 0.3 e at most, in perchlorates, where our DFT code's match a calculation with all the electrons."}, "notes": ["Sites are numbered by element in the order of the structure's list, and are given only where an element's atoms differ by 0.05 e or more.", "A Bader charge is not an oxidation state: in a salt it's usually smaller, and in an alloy it also counts how the atoms share the space.", "Our own script averages the atoms' charges, and gives any maximum of the density on a bond between two like atoms of a non-metal or metalloid to those atoms.", "The remaining notes are on the crystal's structure and ground state.", "r²SCAN puts Cu's and Ag's filled d levels too high, so such a compound's gap is typically 1 to 2 eV too narrow, and can close."], "structure": {"cell": {"a": 6.086, "b": 4.974, "c": 5.222, "beta": 95.63}, "sites": [["Ag", "2a", 0, 0, 0], ["Rh", "2d", 0.5, 0, 0.5], ["F", "4e", 0.1963, 0.1244, 0.4009], ["F", "4e", 0.3928, 0.6674, 0.3118]], "relaxed_in": "r²SCAN", "starting_structure": "a guess, made by putting other elements into another crystal's structure, and relaxing or resizing it with learned potentials"}, "values": {"mean_charges_e": {"Ag": 0.84, "Rh": 1.68, "F": -0.63}, "charges_of_unlike_sites_e": {"F1": -0.66, "F2": -0.6}, "mean_basin_volumes_Å3": {"Ag": 19.2, "Rh": 11.9, "F": 11.9}}, "ground_state": {"method": "r²SCAN", "program": "our DFT code", "energy_above_hull_meV_per_atom": 4, "magnetic_order": "none"}, "run_times": {"this_property": ["Our DFT code, r²SCAN single point with Bader charges (12 atoms, 224 k-points): 27 s on 4 vCPUs (AMD EPYC)."]}}